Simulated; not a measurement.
{"formula": "Cu10Si3", "space_group": "P6_3/m", "property": "orbital make-up of the electronic states", "method": {"name": "r²SCAN, with Löwdin's projections of the states", "program": "our DFT code", "known_error": "In our tests on 61 crystals, our DFT code and VASP agreed within 0.05 eV on a centre and 1 point on a share nine times in ten, but another choice of orbitals often changes a share by 10 to 60% of itself, and typically moves a centre by 0.1 eV, or by 0.3 for an early metal's d and 0.7 for a metal's p."}, "notes": ["Our DFT code projects the states on free atoms' orbitals, made orthogonal by Löwdin's method, and our own script averages over energy, so counts and shares are approximate.", "A shell's centre is the mean energy of the middle 80% of its filled states, over all its element's atoms, and its marks are the means around their 10% and 90% points. Its count includes its share of the bonds, so a formally empty shell has one too.", "Energies are from the Fermi level, and states are counted down to −12 eV, or −17 for Si 3p. A shell may have gaps between its marks, so its centre is a mean and needn't be a level. Weight in a distant band can pull a mark far out, and the centre too.", "Densities of states are of both spins, and are converged to about 5%, except beside narrow peaks and in dips. Those at the Fermi level are averaged over about 0.1 eV, so beside a steep edge they take in its tail.", "The rest of the states lies in shells that aren't named, such as most elements' outer s, or in no orbital, as between the atoms. Most metals' empty p shells aren't projected on, so their neighbours' counts and shares take in part of that weight."], "caution": "The crystal's structure or ground state is in some doubt; see the notes after the results.", "values": {"filled_shells": {"Cu 3d": {"electrons_per_atom": 9.8, "centre_eV": -3.68, "lower_mark_eV": -5.3, "upper_mark_eV": -2.3}, "Si 3p": {"electrons_per_atom": 3.5, "centre_eV": -4.46, "lower_mark_eV": -7.5, "upper_mark_eV": -0.9}}, "states_at_the_fermi_level_per_eV_per_atom": 0.2, "mean_states_per_eV_per_atom_in_ranges_from_the_fermi_level": {"−1.5 to 0 eV": 0.32, "−0.3 to 0 eV": 0.21, "0 to 0.3 eV": 0.2, "0 to 1.5 eV": 0.2}, "shares_at_the_fermi_level_percent": {"Si 3p": 38, "Cu 3d": 28, "the rest": 35}, "states_at_the_fermi_level_per_eV_per_atom_of_its_element": {"Cu 3d": 0.074, "Si 3p": 0.33}}, "structure": {"cell": {"a": 6.987, "c": 7.306}, "sites": [["Cu", "2b", 0, 0, 0], ["Cu", "2c", "1/3", "2/3", 0.25], ["Cu", "4f", "1/3", "2/3", 0.5895], ["Cu", "12i", 0.0247, 0.3472, 0.0821], ["Si", "6h", 0.3266, 0.3113, 0.25]], "relaxed_in": "r²SCAN", "starting_structure": "a guess, made by putting other elements into another crystal's structure, and relaxing or resizing it with learned potentials"}, "ground_state": {"method": "r²SCAN", "program": "our DFT code", "energy_above_hull_meV_per_atom": 81, "magnetic_order": "none"}, "notes_on_the_results": {"notes": ["Within 1.5 eV of the Fermi level the density of states, per eV and atom and averaged over about 0.1 eV, is highest (0.45) at −1.45 eV. Within 1.5 eV of the Fermi level it is lowest (0.15) at +1.40 eV.", "The remaining notes are on the crystal's structure and ground state.", "Another structure of this formula, one built by analogy with a form of Cu₁₀Sn₃, in space group P6_3, lies 50 meV per atom below the crystal."]}, "run_times": {"this_property": ["Our DFT code, r²SCAN single point with density of states (26 atoms, 180 k-points, 1,089-point k-mesh for the density of states): 58 s on 16 vCPUs (AMD EPYC)."]}}